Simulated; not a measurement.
{"material": "R-3m B(11-20) on P-4m2 InGaP₂(100) [zincblende (110)]", "family": "junctions of semiconductors and insulators", "design": {"substrate": "InGaP2", "film": "B", "fit": 1}, "method": "One abrupt interface between two stoichiometric slabs in vacuum, at 0 K, with the film strained to the substrate. Indices are on the axes of each space group's standard setting. Each crystal was relaxed beforehand in r²SCAN+rVV10 in VASP. The learned potential PET-MAD ranked its faces and endings, and with D3 chose the arrangement, and but for magnetic metals and some other magnets set the film's thinning and inner displacements and each slab's far face, which DFT holds as they are. r²SCAN+rVV10 in our DFT code (PAW, 480 eV, dipole correction) relaxed up to 6 Å on each side of the interface, and the same atoms of each slab alone, for up to three pairs of endings. The values are those of the pair with the highest work of separation less the cost of its two cuts, which is the potential's less what the bare slabs gain in DFT. Band edges are those of the unstrained bulk crystals in HSE06, plus any spin–orbit shift from r²SCAN in VASP, lined up by the atoms' potentials in each slab's middle, and followed to the interface along any field there.", "check_against_measurements": {"summary": "The valence offsets were compared with published measurements on 103 pairs, whatever face was measured, and the conduction offsets on 40, many of them derived from measured gaps. They were 0.91 and 0.93 eV off (root mean square). Half of the valence offsets were within 0.38 eV, but 19 missed by over 1 eV, and the worst by 3.9 eV. Sorted afterwards, those with a face that is said to be made neutral by a partly filled plane, or with a warning of a field, did no better than predicting no change, and those with a gap of over 6 eV were about 1.2 eV off. The work and the dipole are unchecked. About a fifth of the library was added after this comparison: most of its magnets, ordered alloys and semimetals, every crystal of over 24 atoms, and those with Pr, Nd or a noble gas.", "properties": {"valence offset": {"bar": "missed, with a mean error in a change of 0.92 eV, against a bar of 0.35 and 1.76 for predicting no change", "least_change_taken_as_resolved": "0.95 eV"}, "conduction offset": {"bar": "missed, with a mean error in a change of 0.70 eV, against a bar of 0.35 and 1.42 for predicting no change", "least_change_taken_as_resolved": "0.95 eV"}}}, "known_limit": "Our DFT code often warns that a k-mesh, which is shifted off Γ, lacks the crystal's symmetry. For 107 bulk crystals with that warning, the HSE06 gaps were within 0.1 eV of VASP's. Its effect on the slabs is untested.", "warnings": ["Under this face, InGaP₂'s ordered cell has planes with unlike shares of In and Ga, where a random alloy's are alike. So its bare levels and the values belong to this ordering and ending, and needn't be the alloy's.", "InGaP₂ is a small ordered cell, which stands for a crystal whose mixed atoms are usually disordered. Its gap and band edges may differ from a random one's by a few tenths of an eV.", "Nothing tests how far the two crystals would react in time, or whether this interface could be grown. Other faces, endings or oxygen contents can give very different values."], "caution": "Some of these results are doubtful; see the notes after them.", "substrate": {"formula": "InGaP2", "space_group": "P-4m2", "lattice_lengths_A": [3.985, 3.985, 5.709], "face": "(100)", "cells_in_the_ending": 1, "outer_planes_before_relaxing": "InP, GaP at 2.0 Å", "on_the_relaxed_bare_face": "each element's outermost atom lies at a depth of 0.0 Å for P, 0.6 Å for In and 2.1 Å for Ga", "hse06_gap_eV": 1.78, "r2scan_rvv10_gap_without_spin_orbit_coupling_eV": 1.39, "spin_orbit_coupling_included": true, "bare_ionisation_energy_eV": 5.42, "bare_electron_affinity_eV": 3.63}, "film": {"formula": "B", "space_group": "R-3m", "lattice_lengths_A": [4.896, 4.896, 12.508], "face": "(11-20)", "cells_in_the_ending": 1, "outer_planes_before_relaxing": "B₂, B₂ at 0.6 Å, B₄ at 1.4 Å, B₄ at 2.4 Å (the cut goes through a plane of B₄, and leaves it partly filled, with B₂)", "note": "The lattice lengths are the unstrained crystal's, and the bare levels the strained film's.", "hse06_gap_eV": 2.05, "r2scan_rvv10_gap_without_spin_orbit_coupling_eV": 1.59, "spin_orbit_coupling_included": false, "bare_ionisation_energy_eV": 3.97, "bare_electron_affinity_eV": 1.92}, "fit": "2 cells of B(11-20) on 3 of InGaP₂(100), with [2-201] along [011], in 68.2 Å² and 240 atoms; the film is strained by −0.1% and −3.4% in the plane and +0.2% along its normal", "values": {"valence_offset_eV": 0.59, "conduction_offset_eV": 0.86, "work_of_separation_J_per_m2": 2.03, "shortest_distance_across_A": 1.98, "interface_dipole_eV": -0.86, "alignment": "staggered (type II), with the lower conduction edge in InGaP₂ and the higher valence edge in B"}, "standard_errors": {}, "definitions": {"valence_offset_eV": "The film's valence edge less the substrate's.", "conduction_offset_eV": "The film's conduction edge less the substrate's.", "work_of_separation_J_per_m2": "The energy to part the interface into two relaxed slabs, with the film still strained.", "shortest_distance_across_A": "The shortest distance between an atom of the substrate and one of the film.", "interface_dipole_eV": "How far joining raises the film's levels against the substrate's, from where a common vacuum level puts them."}, "search": ["the learned potential PET-MAD, with D3's dispersion, relaxed 32 placings of 2 pairs of endings, and has a work of separation of 2.33 J/m² for this one", "InGaP₂ ends, before relaxing and in one cell of its face, in InP, GaP at 2.0 Å", "B ends, before relaxing and in one cell of its face, in B₂, B₂ at 0.6 Å, B₄ at 1.4 Å, B₄ at 2.4 Å (the cut goes through a plane of B₄, and leaves it partly filled, with B₂)", "InGaP₂'s indices are on its ordered cell's axes, and its (100) is the (110) face of its parent zincblende"], "other_endings": ["in the same DFT with InGaP₂ ending in GaP, InP at 2.0 Å, which ranks 0.26 J/m² behind: valence offset +0.71 eV, conduction offset +0.98 eV, dipole −1.08 eV and work of separation 1.77 J/m², with a bare ionisation energy of 5.76 eV for InGaP₂ and B–P nearest across (its joined cell's furthest atom, of P, moved 0.93 Å; less sure, for a field in a slab, next to no gap in the joined cell and states deep in a bare slab's gap)"], "bonding": "shortest distance across 1.98 Å (B–P, the film's atom first); contacts within 1.17 times their covalent radii and 0.7 Å of both atoms' shortest: B–P 5.9 per nm² at 1.98–2.00 Å, B–In 4.4 per nm² at 2.20–2.35 Å", "structure": {"cell_A": [[3.985, 5.709, 0.0], [-7.969, 5.709, 0.0], [0.0, 0.0, 56.0]], "symbols": "Ga P In P Ga P In P Ga P In P Ga P In P Ga P In P Ga P In P Ga P In P Ga P In P Ga P In P Ga P In P Ga P In P Ga P In P Ga P In P Ga P In P Ga P In P Ga P In P Ga P In P Ga P In P B B B B B B B B B B B B B B B B B B B B B B B B B B B B B B B B B B B B B B B B B B B B B B B B B B B B B B B B B B B B B B B B B B B B B B B B B B B B B B B B B B B B B B B B B B B B B B B B B B B B B B B B B B B B B B B B B B B B B B B B B B B B B B B B B B B B B B B B B B B B B B B B B B B B B B B B B B B B B B B B B B B B B B B B", "substrate_atoms": 72, "positions_from_the_learned_potential_A": [[-2.0, 8.21, 8.27], [-3.99, 7.16, 7.58], [-3.98, 5.73, 9.71], [-1.99, 9.89, 9.89], [-1.99, 8.55, 11.86], [-3.98, 7.23, 11.8], [-3.98, 5.71, 13.82], [-1.99, 9.87, 13.82], [-1.99, 8.56, 15.81], [-3.98, 7.26, 15.81], [-3.98, 5.71, 17.8], [-1.99, 9.87, 17.8], [-1.99, 8.56, 19.8], [-3.98, 7.26, 19.8], [-3.98, 5.71, 21.79], [-1.99, 9.87, 21.79], [-1.99, 8.56, 23.78], [-3.98, 7.26, 23.78], [-3.94, 5.78, 25.84], [-1.95, 9.93, 25.7], [-1.95, 8.63, 27.66], [-3.91, 7.24, 27.89], [-3.68, 8.51, 30.37], [-5.98, 4.57, 29.47], [-5.98, 8.21, 8.27], [-0.0, 1.45, 7.58], [0.0, 0.02, 9.71], [1.99, 4.18, 9.89], [-5.97, 8.55, 11.86], [0.0, 1.52, 11.8], [0.0, 0.0, 13.82], [1.99, 4.16, 13.82], [1.99, 2.85, 15.81], [-0.0, 1.55, 15.81], [0.0, 0.0, 17.8], [1.99, 4.16, 17.8], [1.99, 2.85, 19.8], [-0.0, 1.55, 19.8], [0.0, 0.0, 21.79], [1.99, 4.16, 21.79], [1.99, 2.85, 23.78], [-0.0, 1.55, 23.78], [3.95, 5.67, 25.76], [1.96, 4.14, 25.73], [-5.97, 8.39, 27.57], [-0.13, 1.55, 27.68], [-0.16, 0.14, 29.78], [1.94, 3.82, 29.59], [-2.0, 2.5, 8.27], [-0.0, 7.16, 7.58], [0.0, 5.73, 9.71], [-1.99, 4.18, 9.89], [-1.99, 2.84, 11.86], [0.0, 7.23, 11.8], [0.0, 5.71, 13.82], [-1.99, 4.16, 13.82], [-1.99, 2.85, 15.81], [-0.0, 7.26, 15.81], [0.0, 5.71, 17.8], [-1.99, 4.16, 17.8], [-1.99, 2.85, 19.8], [-0.0, 7.26, 19.8], [0.0, 5.71, 21.79], [-1.99, 4.16, 21.79], [-1.99, 2.85, 23.78], [-0.0, 7.26, 23.78], [-0.01, 5.72, 25.85], [-2.01, 4.18, 25.75], [-2.08, 2.91, 27.72], [-0.01, 7.24, 27.94], [0.12, 5.78, 30.05], [-1.88, 4.1, 29.78], [-0.82, 2.7, 48.42], [-3.14, 5.49, 48.42], [-4.06, 4.24, 47.88], [0.1, 3.95, 47.88], [-1.37, 3.58, 47.08], [-2.58, 4.61, 47.08], [-2.36, 6.41, 47.06], [-1.59, 1.78, 47.05], [0.08, 4.09, 46.2], [-4.03, 4.11, 46.2], [-0.93, 6.94, 46.19], [0.96, 6.97, 46.19], [-3.07, 5.51, 45.65], [-0.88, 2.68, 45.65], [0.0, 5.59, 45.57], [0.02, 8.32, 45.56], [-1.36, 7.84, 44.69], [1.39, 6.07, 44.69], [-2.52, 2.09, 44.69], [-1.43, 6.1, 44.69], [0.03, 8.36, 43.82], [-0.0, 5.54, 43.82], [-0.88, 2.68, 43.69], [-3.07, 5.52, 43.7], [0.91, 6.95, 43.25], [-0.88, 6.96, 43.25], [-4.0, 4.11, 43.11], [0.04, 4.08, 43.11], [-1.36, 3.57, 42.25], [-2.6, 4.63, 42.25], [-2.51, 6.38, 42.25], [-1.44, 1.82, 42.25], [0.04, 4.08, 41.38], [-4.0, 4.11, 41.38], [-0.88, 6.96, 41.24], [0.91, 6.95, 41.24], [-3.07, 5.52, 40.8], [-0.88, 2.68, 40.8], [-0.01, 5.54, 40.66], [0.04, 8.36, 40.66], [-1.36, 7.86, 39.79], [1.38, 6.05, 39.79], [-2.51, 2.1, 39.79], [-1.44, 6.1, 39.79], [0.04, 8.36, 38.93], [-0.01, 5.54, 38.93], [-0.88, 2.68, 38.79], [-3.07, 5.52, 38.79], [0.91, 6.95, 38.34], [-0.88, 6.96, 38.34], [-4.0, 4.11, 38.21], [0.04, 4.08, 38.21], [-1.36, 3.57, 37.34], [-2.6, 4.63, 37.34], [-2.51, 6.38, 37.34], [-1.44, 1.82, 37.34], [0.04, 4.08, 36.48], [-4.0, 4.11, 36.47], [-0.88, 6.96, 36.33], [0.91, 6.95, 36.34], [-3.08, 5.51, 35.9], [-0.87, 2.69, 35.91], [0.0, 5.55, 35.78], [0.03, 8.35, 35.77], [-1.37, 7.84, 34.9], [1.4, 6.07, 34.9], [-2.51, 2.09, 34.91], [-1.44, 6.11, 34.91], [0.02, 8.3, 34.05], [0.01, 5.59, 34.06], [-0.83, 2.68, 33.97], [-3.12, 5.52, 33.98], [0.98, 7.0, 33.4], [-0.94, 6.9, 33.4], [-4.06, 4.12, 33.49], [0.1, 4.08, 33.49], [-1.31, 3.66, 32.65], [-2.64, 4.55, 32.64], [-2.41, 6.31, 32.52], [-1.53, 1.89, 32.52], [0.12, 4.25, 31.83], [-4.06, 4.08, 31.88], [-3.06, 5.12, 31.04], [-0.91, 3.02, 31.11], [-4.8, 5.56, 48.42], [0.85, 2.63, 48.42], [-0.07, 1.39, 47.88], [-3.89, 6.81, 47.88], [-5.35, 6.44, 47.08], [-6.57, 7.46, 47.08], [1.62, 3.56, 47.06], [-5.58, 4.63, 47.05], [-3.91, 6.94, 46.2], [-0.04, 1.25, 46.2], [-4.92, 9.79, 46.19], [-3.03, 9.82, 46.19], [0.91, 2.66, 45.65], [-4.86, 5.54, 45.65], [-3.98, 8.44, 45.57], [-3.96, 11.17, 45.56], [2.62, 4.98, 44.69], [-2.6, 8.92, 44.69], [-6.51, 4.95, 44.69], [-5.42, 8.96, 44.69], [-3.95, 11.21, 43.82], [-3.99, 8.4, 43.82], [-4.86, 5.53, 43.69], [0.91, 2.67, 43.7], [-3.07, 9.8, 43.25], [-4.87, 9.81, 43.25], [-0.01, 1.26, 43.11], [-3.95, 6.93, 43.11], [-5.34, 6.43, 42.25], [-6.59, 7.48, 42.25], [1.47, 3.52, 42.25], [-5.43, 4.68, 42.25], [-3.94, 6.93, 41.38], [-0.01, 1.26, 41.38], [-4.86, 9.81, 41.24], [-3.07, 9.8, 41.24], [0.91, 2.66, 40.8], [-4.87, 5.53, 40.8], [-4.0, 8.4, 40.66], [-3.95, 11.22, 40.66], [2.63, 5.0, 39.79], [-2.6, 8.91, 39.79], [-6.5, 4.95, 39.79], [-5.43, 8.96, 39.79], [-3.94, 11.22, 38.93], [-4.0, 8.4, 38.93], [-4.86, 5.53, 38.79], [0.91, 2.67, 38.79], [-3.07, 9.8, 38.34], [-4.87, 9.81, 38.34], [-0.01, 1.26, 38.21], [-3.95, 6.93, 38.21], [-5.34, 6.43, 37.34], [-6.59, 7.48, 37.34], [1.47, 3.52, 37.34], [-5.43, 4.68, 37.34], [-3.94, 6.93, 36.48], [-0.01, 1.26, 36.47], [-4.86, 9.81, 36.33], [-3.07, 9.8, 36.34], [0.91, 2.65, 35.9], [-4.87, 5.55, 35.9], [-3.99, 8.39, 35.74], [-3.95, 11.22, 35.75], [2.64, 4.98, 34.89], [-2.61, 8.92, 34.89], [-6.52, 4.96, 34.89], [-5.4, 8.94, 34.88], [-3.96, 11.21, 33.99], [-3.98, 8.4, 33.97], [-4.9, 5.57, 33.93], [0.94, 2.62, 33.93], [-3.04, 9.81, 33.4], [-4.91, 9.81, 33.4], [-0.02, 1.27, 33.23], [-3.94, 6.9, 33.23], [-5.35, 6.37, 32.34], [-6.58, 7.51, 32.35], [1.57, 3.61, 32.6], [-5.54, 4.58, 32.59], [-3.84, 6.64, 31.49], [-0.12, 1.5, 31.49], [0.92, 2.94, 31.07], [-4.88, 5.22, 30.99]], "relaxed_positions_A": [[-2.0, 8.21, 8.27], [-3.99, 7.16, 7.58], [-3.98, 5.73, 9.71], [-1.99, 9.89, 9.89], [-1.99, 8.55, 11.86], [-3.98, 7.23, 11.8], [-3.98, 5.71, 13.82], [-1.99, 9.87, 13.82], [-1.99, 8.56, 15.81], [-3.98, 7.26, 15.81], [-3.98, 5.71, 17.8], [-1.99, 9.87, 17.8], [-1.99, 8.56, 19.8], [-3.98, 7.26, 19.8], [-3.98, 5.71, 21.79], [-1.99, 9.87, 21.79], [-1.99, 8.56, 23.78], [-3.98, 7.26, 23.78], [-3.93, 5.78, 25.83], [-1.95, 9.96, 25.69], [-1.96, 8.65, 27.63], [-3.9, 7.26, 27.87], [-3.61, 8.47, 30.36], [-6.0, 4.6, 29.5], [-5.98, 8.21, 8.27], [-0.0, 1.45, 7.58], [0.0, 0.02, 9.71], [1.99, 4.18, 9.89], [-5.97, 8.55, 11.86], [0.0, 1.52, 11.8], [0.0, 0.0, 13.82], [1.99, 4.16, 13.82], [1.99, 2.85, 15.81], [0.0, 1.55, 15.81], [0.0, 0.0, 17.8], [1.99, 4.16, 17.8], [1.99, 2.85, 19.8], [0.0, 1.55, 19.8], [0.0, 0.0, 21.79], [1.99, 4.16, 21.79], [1.99, 2.85, 23.78], [0.0, 1.55, 23.78], [3.94, 5.68, 25.75], [1.94, 4.15, 25.74], [-5.97, 8.39, 27.58], [-0.14, 1.56, 27.7], [-0.24, 0.12, 29.78], [1.97, 3.79, 29.63], [-2.0, 2.5, 8.27], [-0.0, 7.16, 7.58], [0.0, 5.73, 9.71], [-1.99, 4.18, 9.89], [-1.99, 2.84, 11.86], [0.0, 7.23, 11.8], [0.0, 5.71, 13.82], [-1.99, 4.16, 13.82], [-1.99, 2.85, 15.81], [0.0, 7.26, 15.81], [0.0, 5.71, 17.8], [-1.99, 4.16, 17.8], [-1.99, 2.85, 19.8], [0.0, 7.26, 19.8], [0.0, 5.71, 21.79], [-1.99, 4.16, 21.79], [-1.99, 2.85, 23.78], [0.0, 7.26, 23.78], [-0.02, 5.75, 25.86], [-2.01, 4.19, 25.74], [-2.1, 2.92, 27.72], [-0.03, 7.26, 27.94], [0.11, 5.79, 30.1], [-1.87, 4.1, 29.78], [-0.8, 2.65, 48.53], [-3.13, 5.44, 48.53], [-4.04, 4.19, 47.98], [0.11, 3.9, 47.99], [-1.36, 3.53, 47.18], [-2.57, 4.56, 47.18], [-2.35, 6.36, 47.16], [-1.58, 1.73, 47.16], [0.09, 4.04, 46.31], [-4.02, 4.06, 46.31], [-0.92, 6.89, 46.3], [0.97, 6.92, 46.3], [-3.06, 5.46, 45.76], [-0.86, 2.63, 45.76], [0.02, 5.54, 45.67], [0.04, 8.27, 45.67], [-1.35, 7.79, 44.79], [1.4, 6.02, 44.79], [-2.51, 2.04, 44.79], [-1.42, 6.05, 44.79], [0.04, 8.31, 43.93], [0.01, 5.49, 43.93], [-0.87, 2.63, 43.8], [-3.06, 5.47, 43.8], [0.92, 6.9, 43.35], [-0.87, 6.91, 43.36], [-3.98, 4.06, 43.22], [0.05, 4.03, 43.22], [-1.34, 3.52, 42.35], [-2.59, 4.58, 42.35], [-2.5, 6.33, 42.35], [-1.43, 1.77, 42.35], [0.05, 4.03, 41.49], [-3.98, 4.06, 41.49], [-0.87, 6.91, 41.35], [0.92, 6.9, 41.35], [-3.06, 5.47, 40.9], [-0.87, 2.63, 40.9], [0.0, 5.49, 40.77], [0.05, 8.31, 40.76], [-1.34, 7.81, 39.9], [1.39, 6.0, 39.9], [-2.5, 2.04, 39.9], [-1.43, 6.05, 39.9], [0.05, 8.31, 39.03], [0.0, 5.49, 39.03], [-0.87, 2.63, 38.89], [-3.06, 5.47, 38.9], [0.92, 6.9, 38.45], [-0.87, 6.91, 38.45], [-3.98, 4.06, 38.31], [0.05, 4.03, 38.31], [-1.34, 3.52, 37.45], [-2.59, 4.58, 37.45], [-2.5, 6.33, 37.44], [-1.43, 1.77, 37.45], [0.05, 4.03, 36.58], [-3.98, 4.06, 36.58], [-0.87, 6.91, 36.44], [0.92, 6.9, 36.44], [-3.07, 5.47, 36.0], [-0.86, 2.62, 35.99], [0.0, 5.5, 35.85], [0.05, 8.31, 35.86], [-1.35, 7.8, 34.99], [1.41, 6.01, 34.98], [-2.49, 2.04, 35.0], [-1.44, 6.07, 35.0], [0.04, 8.27, 34.13], [0.02, 5.57, 34.13], [-0.81, 2.63, 34.04], [-3.11, 5.49, 34.05], [0.99, 6.96, 33.48], [-0.92, 6.88, 33.48], [-4.03, 4.08, 33.54], [0.12, 4.02, 33.53], [-1.29, 3.62, 32.7], [-2.63, 4.53, 32.69], [-2.39, 6.31, 32.6], [-1.53, 1.83, 32.58], [0.16, 4.26, 31.88], [-4.06, 4.08, 31.93], [-3.05, 5.09, 31.06], [-0.89, 3.02, 31.13], [-4.79, 5.51, 48.53], [0.86, 2.58, 48.53], [-0.06, 1.34, 47.98], [-3.87, 6.76, 47.99], [-5.34, 6.39, 47.18], [-6.56, 7.41, 47.18], [1.63, 3.51, 47.16], [-5.56, 4.58, 47.16], [-3.9, 6.89, 46.31], [-0.03, 1.2, 46.31], [-4.9, 9.74, 46.3], [-3.01, 9.77, 46.3], [0.92, 2.61, 45.76], [-4.85, 5.49, 45.76], [-3.97, 8.39, 45.67], [-3.95, 11.12, 45.67], [2.64, 4.93, 44.79], [-2.59, 8.87, 44.79], [-6.49, 4.9, 44.79], [-5.4, 8.91, 44.79], [-3.94, 11.16, 43.93], [-3.97, 8.35, 43.93], [-4.85, 5.48, 43.8], [0.92, 2.62, 43.8], [-3.06, 9.75, 43.35], [-4.85, 9.76, 43.36], [0.0, 1.21, 43.22], [-3.93, 6.88, 43.22], [-5.33, 6.38, 42.35], [-6.57, 7.43, 42.35], [1.49, 3.47, 42.35], [-5.41, 4.63, 42.35], [-3.93, 6.88, 41.49], [0.0, 1.21, 41.49], [-4.85, 9.76, 41.35], [-3.06, 9.75, 41.35], [0.92, 2.61, 40.9], [-4.85, 5.48, 40.9], [-3.98, 8.35, 40.77], [-3.93, 11.16, 40.76], [2.64, 4.95, 39.9], [-2.59, 8.86, 39.9], [-6.48, 4.9, 39.9], [-5.41, 8.91, 39.9], [-3.93, 11.16, 39.03], [-3.98, 8.35, 39.03], [-4.85, 5.48, 38.89], [0.92, 2.62, 38.9], [-3.06, 9.75, 38.45], [-4.85, 9.76, 38.45], [0.0, 1.21, 38.31], [-3.93, 6.88, 38.31], [-5.33, 6.38, 37.45], [-6.57, 7.43, 37.45], [1.49, 3.47, 37.44], [-5.41, 4.63, 37.45], [-3.93, 6.88, 36.58], [0.0, 1.21, 36.58], [-4.85, 9.76, 36.44], [-3.06, 9.75, 36.44], [0.92, 2.61, 36.0], [-4.85, 5.49, 36.0], [-3.98, 8.34, 35.84], [-3.93, 11.17, 35.84], [2.65, 4.95, 34.98], [-2.6, 8.85, 34.98], [-6.5, 4.9, 34.98], [-5.4, 8.91, 34.98], [-3.93, 11.17, 34.06], [-3.98, 8.35, 34.06], [-4.89, 5.51, 34.0], [0.95, 2.59, 34.0], [-3.03, 9.76, 33.49], [-4.89, 9.76, 33.48], [-0.0, 1.23, 33.3], [-3.93, 6.86, 33.3], [-5.33, 6.34, 32.4], [-6.57, 7.49, 32.4], [1.61, 3.58, 32.66], [-5.55, 4.55, 32.65], [-3.82, 6.62, 31.54], [-0.1, 1.51, 31.55], [0.96, 2.94, 31.12], [-4.89, 5.19, 31.03]], "largest_force_eV_per_A": 0.068}, "notes_on_the_results": {"warnings": ["The slab of B carries a field, by which its levels are put 0.14 eV higher at the interface than in its middle. The values are less sure for that.", "Alone, the slab of B has states deep in its gap, as a face that isn't fully reconstructed does. Its bare levels, the dipole and the work may therefore be far from a real surface's, and so may the line-up where the crystals hardly bond.", "The joined cell has next to no gap in r²SCAN, so the offsets depend on how the states there are filled.", "The joined cell has rearranged, moving an atom of In in InGaP₂ by 2.9 Å, and another search could end elsewhere."]}, "run_times": ["structure search with the learned potential PET-MAD and D3 (240 atoms): 633 s on 16 vCPUs (AMD EPYC).", "r²SCAN+rVV10 potentials and edges of a bulk crystal in our DFT code, 2 runs (4 to 12 atoms): 4 to 5 s each on 16 vCPUs (AMD EPYC).", "HSE06 band edges of a bulk crystal in our DFT code, 2 runs (4 to 12 atoms): 7 to 8 s each on 16 vCPUs (AMD EPYC, Intel Xeon).", "r²SCAN+rVV10 relaxation of a slab in our DFT code, 5 runs (72 to 240 atoms): 116 to 1,214 s each on 16 vCPUs (AMD EPYC, Intel Xeon).", "r²SCAN+rVV10 single point of a slab in our DFT code, 5 runs (72 to 240 atoms): 60 to 477 s each on 16 vCPUs (Intel Xeon)."]}